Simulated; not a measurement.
{"material": "P-6m2 WC(10-11) on Immm Rb₂PtS₂(011)", "family": "metals on semiconductors and insulators", "design": {"substrate": "Rb2PtS2", "film": "WC", "fit": 1}, "method": "One abrupt interface between two stoichiometric slabs in vacuum, at 0 K, with the film strained to the substrate. Indices are on the axes of each space group's standard setting. Each crystal was relaxed beforehand in r²SCAN+rVV10 in VASP. The learned potential PET-MAD ranked its faces and endings, and with D3 chose the arrangement, and but for magnetic metals and some other magnets set the film's thinning and inner displacements and each slab's far face, which DFT holds as they are. r²SCAN+rVV10 in our DFT code (PAW, 480 eV, dipole correction) relaxed up to 6 Å on each side of the interface, and the same atoms of each slab alone, for up to three pairs of endings. The values are those of the pair with the highest work of separation less the cost of its two cuts, which is the potential's less what the bare slabs gain in DFT. Band edges are those of the unstrained bulk crystals in HSE06, plus any spin–orbit shift from r²SCAN in VASP, lined up by the atoms' potentials in each slab's middle, and followed to the interface along any field there.", "check_against_measurements": {"summary": "The barriers were compared with published measurements on 249 pairs, whatever face was measured and with a pair's two barriers related by its measured gap, and were 0.45 eV off for electrons and 0.53 for holes (root mean square), with the largest misses on wide gaps. Their differences between two substrates under one metal beat predicting none, though for electrons only narrowly without the gaps of over 5 eV, but those between two metals on one substrate didn't: they were 0.44 eV off against 0.38, though 70% of those measured at 0.2 eV or more had the right sign. The works were compared with those of 62 pairs, mostly from liquid drops on ceramics or glass and then raised by 28% (the median by which the solid metals' calculated surface energies exceed their liquids' measured surface tensions), and were 0.76 J/m² too high on average, most of all on nitrides, SiC and diamond, and their differences were worse than predicting none (1.04 against 0.54 J/m²). The dipole is unchecked. Where two metals' barriers were calculated to differ by 0.65 eV or more, the measured difference was typically a third of that, so a ranking of metals is the calculation's, and may not hold in real contacts. The 25 electron barriers that were calculated at 0.6 eV or less, with 1.5 eV or more for holes, were 0.5 eV too low on average. About a fifth of the library was added after this comparison: most of its magnets, ordered alloys and semimetals, every crystal of over 24 atoms, and those with Pr, Nd or a noble gas. Eleven electron barriers with those metals, seven of them Cr's, were then 0.77 eV off, or 0.43 without Cr on BN, which was 2.2 eV too low. Three more were stopped unfinished.", "properties": {"electron barrier": {"bar": "missed, with an error in a change of substrate of 0.63 eV, against a bar of 0.40 and 1.31 for predicting no change", "least_change_taken_as_resolved": "0.65 eV"}, "hole barrier": {"bar": "missed, with an error in a change of substrate of 0.80 eV, against a bar of 0.40 and 1.71 for predicting no change", "least_change_taken_as_resolved": "0.8 eV"}}, "failed": {"a barrier's change between two metals on one substrate": "an error of 0.44 eV, against a bar of 0.40 and 0.38 for predicting no change", "work of separation": "an error in a change of 1.04 J/m², against a bar of 0.45 and 0.54 for predicting no change"}}, "known_limit": "Against measurements of liquid metals on crystals with a gap, this method's works of separation did worse than predicting no change. They are those of ideal, clean faces, and can be many times the measured ones, above all on diamond, SiC and nitrides. Our DFT code often warns that a k-mesh, which is shifted off Γ, lacks the crystal's symmetry. For 107 bulk crystals with that warning, the HSE06 gaps were within 0.1 eV of VASP's. Its effect on the slabs is untested.", "warnings": ["Nothing tests how far the two crystals would react in time, or whether this interface could be grown. Other faces, endings or oxygen contents can give very different values."], "substrate": {"formula": "Rb2PtS2", "space_group": "Immm", "lattice_lengths_A": [3.641, 7.262, 9.792], "face": "(011)", "cells_in_the_ending": 1, "outer_planes_before_relaxing": "Rb, S at 0.6 Å, Pt at 1.8 Å", "on_the_relaxed_bare_face": "each element's outermost atom lies at a depth of 0.0 Å for Rb, 0.4 Å for S and 1.7 Å for Pt", "hse06_gap_eV": 2.41, "r2scan_rvv10_gap_without_spin_orbit_coupling_eV": 1.5, "spin_orbit_coupling_included": true, "bare_ionisation_energy_eV": 3.27, "bare_electron_affinity_eV": 0.86}, "film": {"formula": "WC", "space_group": "P-6m2", "lattice_lengths_A": [2.905, 2.905, 2.833], "face": "(10-11)", "cells_in_the_ending": 1, "outer_planes_before_relaxing": "W, C at 0.3 Å, W at 1.9 Å, C at 2.2 Å", "on_the_relaxed_bare_face": "each element's outermost atom lies at a depth of 0.0 Å for W and 0.2 Å for C", "note": "The lattice lengths are the unstrained crystal's, and the bare levels the strained film's.", "bare_work_function_eV": 4.2}, "fit": "6 cells of WC(10-11) on 3 of Rb₂PtS₂(011), with [4-51-3] along [31-1], in 66.6 Å² and 144 atoms; the film is strained by +1.0% and −0.1% in the plane and −0.1% along its normal", "values": {"electron_barrier_eV": 0.6, "hole_barrier_eV": 1.81, "work_of_separation_J_per_m2": 0.78, "shortest_distance_across_A": 2.52, "interface_dipole_eV": 2.74}, "standard_errors": {}, "definitions": {"electron_barrier_eV": "The substrate's conduction edge less the Fermi level.", "hole_barrier_eV": "The Fermi level less the substrate's valence edge.", "work_of_separation_J_per_m2": "The energy to part the interface into two relaxed slabs, with the film still strained.", "shortest_distance_across_A": "The shortest distance between an atom of the substrate and one of the film.", "interface_dipole_eV": "How far joining raises the film's levels against the substrate's, from where a common vacuum level puts them."}, "search": ["the learned potential PET-MAD, with D3's dispersion, relaxed 32 placings, and has a work of separation of 0.99 J/m² for this one", "Rb₂PtS₂ ends, before relaxing and in one cell of its face, in Rb, S at 0.6 Å, Pt at 1.8 Å", "WC ends, before relaxing and in one cell of its face, in W, C at 0.3 Å, W at 1.9 Å, C at 2.2 Å"], "other_endings": [], "bonding": "shortest distance across 2.52 Å (W–S, the film's atom first); contacts within 1.17 times their covalent radii and 0.7 Å of both atoms' shortest: W–S 4.5 per nm² at 2.52–2.72 Å, W–Rb 6.0 per nm² at 3.03–3.77 Å, C–Rb 3.0 per nm² at 3.13–3.36 Å", "structure": {"cell_A": [[-5.462, -6.095, 0.0], [5.462, -6.095, 0.0], [0.0, 0.0, 48.0]], "symbols": "Rb S Pt S Rb Rb S Pt S Rb Rb S Pt S Rb Rb S Pt S Rb Rb S Pt S Rb Rb S Pt S Rb Rb S Pt S Rb Rb S Pt S Rb Rb S Pt S Rb Rb S Pt S Rb Rb S Pt S Rb Rb S Pt S Rb C W C W C W C W C W C W C W C W C W C W C W C W C W C W C W C W C W C W C W C W C W C W C W C W C W C W C W C W C W C W C W C W C W C W C W C W C W C W C W C W C W C W", "substrate_atoms": 60, "positions_from_the_learned_potential_A": [[-1.82, -4.43, 6.61], [-0.01, -1.71, 7.11], [3.64, -6.91, 8.34], [-1.83, -5.97, 9.55], [-0.0, -3.21, 10.17], [3.64, -6.23, 12.37], [-1.82, -3.47, 12.94], [-0.0, -2.56, 14.17], [3.64, -7.74, 15.4], [-1.82, -4.98, 15.97], [-0.0, -1.9, 18.21], [0.0, -5.24, 18.78], [-1.82, -4.33, 20.0], [-0.0, -3.42, 21.23], [3.64, -6.75, 21.8], [-1.8, -3.73, 23.89], [-0.11, -0.8, 24.69], [0.0, -6.22, 25.98], [-1.83, -5.65, 27.35], [-0.17, -2.89, 27.14], [1.82, -4.43, 6.61], [-1.83, -7.81, 7.11], [-3.65, -6.91, 8.34], [1.81, -5.97, 9.55], [-1.82, -9.31, 10.17], [-3.64, -6.23, 12.37], [1.82, -3.47, 12.94], [-1.82, -8.65, 14.17], [-3.64, -7.74, 15.4], [1.82, -4.98, 15.97], [-1.82, -8.0, 18.21], [3.64, -5.24, 18.78], [1.82, -4.33, 20.0], [-1.82, -9.51, 21.23], [-3.64, -6.75, 21.8], [1.81, -3.68, 23.97], [-1.79, -6.95, 24.54], [3.65, -6.28, 26.25], [1.68, -5.32, 27.4], [-1.86, -8.83, 27.13], [-0.0, -10.52, 6.61], [1.82, -7.81, 7.11], [-0.01, -6.91, 8.34], [-0.01, -12.07, 9.55], [1.82, -9.31, 10.17], [-0.0, -6.23, 12.37], [-0.0, -9.56, 12.94], [1.82, -8.65, 14.17], [0.0, -7.74, 15.4], [-0.0, -11.08, 15.97], [1.82, -8.0, 18.21], [-3.64, -5.24, 18.78], [-0.0, -10.42, 20.0], [1.82, -9.51, 21.23], [0.0, -6.75, 21.8], [-0.01, -9.8, 23.89], [1.91, -6.85, 24.71], [-3.65, -6.32, 25.96], [0.17, -11.9, 27.52], [1.79, -9.12, 26.99], [2.57, -4.93, 41.39], [1.76, -6.88, 41.11], [3.32, -6.88, 39.56], [2.54, -4.85, 39.26], [1.36, -5.84, 37.66], [3.3, -6.84, 37.36], [2.12, -7.82, 35.79], [1.34, -5.79, 35.47], [2.88, -5.76, 33.92], [2.1, -7.79, 33.6], [0.92, -4.69, 32.01], [2.86, -5.72, 31.73], [1.69, -6.73, 30.21], [0.89, -8.73, 29.99], [-0.16, -1.88, 41.39], [-0.97, -3.83, 41.11], [0.59, -3.84, 39.56], [-0.19, -1.8, 39.26], [-1.37, -2.79, 37.66], [0.57, -3.79, 37.36], [-0.61, -4.78, 35.79], [-1.39, -2.74, 35.47], [0.16, -2.71, 33.89], [-0.63, -4.73, 33.59], [3.66, -7.77, 32.02], [0.16, -2.68, 31.64], [-1.03, -3.65, 30.08], [-1.81, -5.68, 29.79], [-0.16, -10.01, 41.39], [4.49, -5.87, 41.11], [-4.87, -5.87, 39.56], [-0.19, -9.93, 39.26], [4.09, -4.82, 37.66], [-4.89, -5.83, 37.36], [-0.61, -0.71, 35.79], [4.07, -4.77, 35.47], [0.16, -10.84, 33.91], [4.84, -6.77, 33.59], [-1.81, -9.78, 32.04], [0.15, -10.82, 31.7], [4.38, -5.68, 30.2], [3.61, -7.7, 29.95], [-0.16, -5.95, 41.39], [-0.97, -7.9, 41.11], [0.59, -7.9, 39.56], [-0.19, -5.87, 39.26], [-1.37, -6.85, 37.66], [0.57, -7.86, 37.36], [-0.61, -8.84, 35.79], [-1.39, -6.8, 35.47], [0.15, -6.77, 33.91], [-0.63, -8.79, 33.6], [-1.81, -5.71, 32.02], [0.12, -6.72, 31.7], [-1.05, -7.7, 30.12], [-1.8, -9.77, 30.0], [-2.89, -6.96, 41.39], [1.76, -2.82, 41.11], [-2.14, -8.92, 39.56], [-2.92, -6.88, 39.26], [1.36, -1.77, 37.66], [-2.16, -8.87, 37.36], [2.12, -3.76, 35.79], [1.34, -1.72, 35.47], [-2.58, -7.78, 33.9], [2.1, -3.71, 33.59], [-4.54, -6.74, 32.0], [-2.6, -7.72, 31.66], [1.69, -2.61, 30.04], [0.98, -4.74, 29.81], [2.57, -8.99, 41.39], [-3.7, -4.85, 41.11], [-2.14, -4.85, 39.56], [2.54, -8.92, 39.26], [1.36, -9.9, 37.66], [-2.16, -4.81, 37.36], [-3.34, -5.79, 35.79], [1.34, -9.85, 35.47], [-2.57, -3.73, 33.9], [-3.36, -5.75, 33.59], [0.92, -8.78, 32.04], [-2.57, -3.71, 31.67], [-3.77, -4.64, 30.12], [-4.6, -6.68, 29.82]], "relaxed_positions_A": [[-1.82, -4.43, 6.61], [-0.01, -1.71, 7.11], [3.64, -6.91, 8.34], [-1.83, -5.97, 9.55], [-0.0, -3.21, 10.17], [3.64, -6.23, 12.37], [-1.82, -3.47, 12.94], [0.0, -2.56, 14.17], [3.64, -7.74, 15.4], [-1.82, -4.98, 15.97], [0.0, -1.9, 18.21], [0.0, -5.24, 18.78], [-1.82, -4.33, 20.0], [0.0, -3.42, 21.23], [3.64, -6.75, 21.8], [-1.84, -3.76, 23.97], [-0.13, -0.87, 24.62], [-0.03, -6.21, 25.91], [-1.87, -5.65, 27.3], [-0.2, -2.87, 27.19], [1.82, -4.43, 6.61], [-1.83, -7.81, 7.11], [-3.65, -6.91, 8.34], [1.81, -5.97, 9.55], [-1.82, -9.31, 10.17], [-3.64, -6.23, 12.37], [1.82, -3.47, 12.94], [-1.82, -8.65, 14.17], [-3.64, -7.74, 15.4], [1.82, -4.98, 15.97], [-1.82, -8.0, 18.21], [3.64, -5.24, 18.78], [1.82, -4.33, 20.0], [-1.82, -9.51, 21.23], [-3.64, -6.75, 21.8], [1.78, -3.68, 24.04], [-1.83, -7.0, 24.48], [3.61, -6.26, 26.09], [1.67, -5.38, 27.34], [-1.9, -8.83, 27.12], [-0.0, -10.52, 6.61], [1.82, -7.81, 7.11], [-0.01, -6.91, 8.34], [-0.01, -12.07, 9.55], [1.82, -9.31, 10.17], [0.0, -6.23, 12.37], [0.0, -9.56, 12.94], [1.82, -8.65, 14.17], [0.0, -7.74, 15.4], [0.0, -11.08, 15.97], [1.82, -8.0, 18.21], [-3.64, -5.24, 18.78], [0.0, -10.42, 20.0], [1.82, -9.51, 21.23], [0.0, -6.75, 21.8], [-0.03, -9.83, 23.96], [1.84, -6.88, 24.6], [-3.69, -6.32, 25.89], [0.09, -11.82, 27.4], [1.71, -9.07, 27.03], [2.61, -4.93, 41.41], [1.8, -6.88, 41.12], [3.36, -6.88, 39.57], [2.58, -4.85, 39.28], [1.4, -5.84, 37.68], [3.34, -6.84, 37.38], [2.16, -7.82, 35.8], [1.38, -5.79, 35.49], [2.92, -5.75, 33.93], [2.14, -7.78, 33.62], [0.95, -4.68, 32.02], [2.88, -5.72, 31.76], [1.72, -6.69, 30.23], [0.91, -8.7, 30.02], [-0.12, -1.88, 41.41], [-0.93, -3.83, 41.12], [0.63, -3.84, 39.57], [-0.15, -1.8, 39.28], [-1.33, -2.79, 37.68], [0.61, -3.79, 37.38], [-0.57, -4.78, 35.8], [-1.36, -2.74, 35.49], [0.19, -2.7, 33.91], [-0.59, -4.73, 33.61], [3.69, -7.75, 32.05], [0.19, -2.67, 31.69], [-0.98, -3.63, 30.12], [-1.8, -5.61, 29.81], [-0.12, -10.01, 41.41], [4.53, -5.87, 41.12], [-4.83, -5.87, 39.57], [-0.15, -9.93, 39.28], [4.13, -4.82, 37.68], [-4.85, -5.83, 37.38], [-0.57, -0.71, 35.8], [4.11, -4.77, 35.49], [0.19, -10.83, 33.93], [4.88, -6.77, 33.61], [-1.78, -9.75, 32.05], [0.18, -10.8, 31.74], [4.42, -5.67, 30.22], [3.6, -7.69, 29.99], [-0.12, -5.95, 41.41], [-0.93, -7.9, 41.12], [0.63, -7.9, 39.57], [-0.15, -5.87, 39.28], [-1.33, -6.85, 37.68], [0.61, -7.86, 37.38], [-0.57, -8.84, 35.8], [-1.36, -6.8, 35.49], [0.19, -6.77, 33.93], [-0.6, -8.79, 33.62], [-1.78, -5.69, 32.03], [0.15, -6.7, 31.74], [-1.02, -7.63, 30.14], [-1.76, -9.73, 30.01], [-2.85, -6.96, 41.41], [1.8, -2.82, 41.12], [-2.1, -8.92, 39.57], [-2.88, -6.88, 39.28], [1.4, -1.77, 37.68], [-2.12, -8.87, 37.38], [2.16, -3.76, 35.8], [1.38, -1.72, 35.49], [-2.54, -7.78, 33.92], [2.13, -3.71, 33.61], [-4.51, -6.73, 32.01], [-2.57, -7.71, 31.7], [1.72, -2.58, 30.1], [1.05, -4.68, 29.86], [2.61, -8.99, 41.41], [-3.66, -4.85, 41.12], [-2.1, -4.85, 39.57], [2.58, -8.92, 39.28], [1.4, -9.9, 37.68], [-2.12, -4.81, 37.38], [-3.3, -5.79, 35.8], [1.38, -9.85, 35.49], [-2.54, -3.72, 33.92], [-3.32, -5.75, 33.61], [0.94, -8.76, 32.06], [-2.54, -3.69, 31.73], [-3.74, -4.63, 30.16], [-4.61, -6.62, 29.86]], "largest_force_eV_per_A": 0.067}, "run_times": ["structure search with the learned potential PET-MAD and D3 (144 atoms): 168 s on 16 vCPUs (Intel Xeon).", "r²SCAN+rVV10 potentials and edges of a bulk crystal in our DFT code (5 atoms): 21 s on 16 vCPUs (Intel Xeon).", "HSE06 band edges of a bulk crystal in our DFT code (5 atoms): 13 s on 16 vCPUs (AMD EPYC).", "r²SCAN+rVV10 relaxation of a slab in our DFT code, 3 runs (60 to 144 atoms): 58 to 580 s each on 16 vCPUs (Intel Xeon).", "r²SCAN+rVV10 single point of a slab in our DFT code, 3 runs (60 to 144 atoms): 33 to 697 s each on 16 vCPUs (AMD EPYC, Intel Xeon)."]}